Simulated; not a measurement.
{"reaction": "Mo(cyclo[CH2CHCHCHCHCHCH])(CO)2 + Si(NH2)4 → MoH(cyclo[CH2CHCHCHCHCHCH])(NHSi(NH2)3)(CO)2", "site": "Si(NH2)4 stands for an amino group. The surface is silicon nitride.", "fragment": "Mo(cyclo[CH2CHCHCHCHCHCH])(CO)2 is a fragment of the precursor Mo(cyclo[CH2CHCHCHCHCHCH])(CO)3, and the cost of making it is left out.", "what": "Oxidative addition. It breaks H–N, and makes Mo–H and Mo–N.", "about": "In area-selective deposition, unwanted growth often starts at a few sites or flaws of the surface that should stay bare. This is one first reaction at such a site, of a precursor, a fragment of one, an inhibitor, a co-reactant or a by-product. The second reactant is a small molecule that stands for one site of a surface, and its other groups only cap the bonds that would go on into the solid. It's free in the gas, so it lacks the solid's stiffness, crowding and neighbouring sites, and a cap that bends round and binds can set a value or a trend. Each molecule is taken as a monomer, though some dimerise, as many of Al's do. The entropies and rates are those of two free molecules, so they don't give a chance of sticking to a surface. The reaction was listed by rule, so the same pair may react faster in another way, and its molecules may never have been made. A complex may be held by a cap, and needn't be the lowest. Formulas show which atoms were joined at the start, and no multiple bonds.", "method": {"program": "PySCF 2.15.1, in Gaussian basis sets with density fitting. Elements beyond Kr have scalar-relativistic core potentials, and lighter ones no relativity.", "search": "The learned potential OrbMol-v2 searched each molecule's shapes, conformers and spins. It sought the path from random guesses with the bonds half made, and by drawing the free molecules together, and followed each saddle down on both sides. Isomers of one complex are taken to interconvert freely.", "structures": "The lowest few forms of each molecule and the lowest path's saddles were relaxed in ωB97X-D3(BJ), in def2-TZVP with def2-SVP on C and H. So were that path's intermediates, and the reactants' complex and the deepest one where the potential binds them by over 34 kJ/mol, in one whole spin. That functional also gave the harmonic vibrations (by finite differences), the dipoles, the Mayer bond orders and the Hirshfeld charges, whose free atoms are spherical, spin-restricted Hartree–Fock ones.", "energies": "Single points on those structures in def2-TZVPD, with no counterpoise correction. ωB97M-V is the main method, and each molecule has the spin that is lowest in it. Open shells are unrestricted, and so is a singlet saddle, pair's complex or molecule with a partly filled d shell, where ωB97X-D3(BJ) finds that lower. Those states were tested for stability only in that functional, from which the others start. The d⁰ molecules of Cr, Ru and Os were tested too, unless a doubt says otherwise, but are taken as open shells only where all four functionals prefer that by 8 kJ/mol or more, since exact exchange favours it. Other singlet molecules are restricted and untested. r²SCAN has no exact exchange, and usually puts barriers too low. Spin–orbit coupling is left out, but for the levels of free O, OH and halogen atoms, which are from separate first-order PBE0 runs in our DFT code.", "thermal_terms": "Ideal gases at 1 bar, of rigid rotors with unscaled harmonic vibrations, each in one conformer. The entropy of modes under about 100 cm⁻¹ is damped by Grimme's formula. All the methods share these terms.", "rates": "Transition-state theory from the free reactants over each saddle, with Eckart's tunnelling. That is in series with their meeting, as hard spheres 5 Å across, and with the products' parting, by detailed balance with such a meeting (or for a single product, with its falling apart at kT/h). They're forward rates, in the limit of high pressure, with any complex in a steady state. An error of 10 kJ/mol changes one eightfold at 300 °C. The shared entropies' error can be tenfold too, and isn't in the spread."}, "known_errors": ["Against measurements on small molecules, ωB97M-V missed three of our five marks. Its reaction enthalpies are off by 7 kJ/mol on average (8%) in 27 cases with no transition metal, which passed, and by 20 (24%) in 14 with one, which missed. Its 16 rates of abstraction are off threefold on average, which passed. Its 12 other rates are off twentyfold, and their changes between like cases by 106%, which missed. The worst are its only two of transition metals: Ti(NMe2)4 with NH3 is ten million times too slow, for no known reason, and Fe(CO)4 with H2, which changes spin, 20,000 times too fast. Its 20 activation energies are off by 7 kJ/mol (42%), which missed. In that order CCSD(T), which lacks that Ti case, is off by 6%, 16%, elevenfold, eightfold and 21%. Four more cases have no calculated rate. Nearly all the rates are of silanes and germanes, and none is of Mo, W, Ru, Rh or Ir, nor of an exchange between centres, a silylation, an addition to an oxo or a transfer of O.", "In 47 random cases with a rate, most of them small, a separate search from other random starts gave one over ten times higher in 1 (2%), by 300,000 times, and over ten times lower in 2.", "DFT refines only the potential's lowest saddle for a stage, unless that fails. ", "No site's model was checked against a measurement on a surface. So a small difference between two sites may be chance."], "molecules": {"Mo(cyclo[CH2CHCHCHCHCHCH])(CO)2": {"spin": "singlet", "charges_e": ["Mo +0.37"], "dipole_D": 3.88, "symmetry_number": 1}, "Si(NH2)4": {"spin": "singlet", "reacting_bonds": ["H–N 1.01 Å, order 0.95"], "dipole_D": 0.01, "symmetry_number": 4}, "MoH(cyclo[CH2CHCHCHCHCHCH])(NHSi(NH2)3)(CO)2": {"spin": "singlet", "reacting_bonds": ["Mo–H 1.69 Å, order 0.80", "Mo–N 2.13 Å, order 0.76"], "charges_e": ["Mo +0.40"], "dipole_D": 3.03, "symmetry_number": 1}}, "the_parted_bond_in_the_product": "H–N 3.56 Å, order 0.00", "reaction_enthalpy_at_298_K_kJ_mol": {"ωB97M-V": -35.0, "PW6B95-D3(BJ)": -25.0, "PBE0-D3(BJ)": -22.7, "r²SCAN-D4": -30.1, "range": "12.3 kJ/mol, 44% of their mean size", "signs": "agree"}, "of_which_zero_point_kJ_mol": -2.2, "reaction_entropy_at_298_K_J_mol_K": -179.8, "ωB97M-V_reaction_free_energy_at_1_bar_kJ_mol": {"100 °C": 32.9, "200 °C": 52.1, "300 °C": 71.1, "400 °C": 90.2}, "paths": [{"whole_spin": "singlet", "tries": 300, "path": "The lowest found. A lower one may exist.", "stages": [{"saddle_between": "the reactants' complex and the product, by descents on the potential, whose saddle is like this one", "imaginary_mode_cm-1": "788i", "enthalpy_over_the_free_reactants_at_298_K_kJ_mol": {"ωB97M-V": 27.0, "PW6B95-D3(BJ)": 25.7, "PBE0-D3(BJ)": 15.1, "r²SCAN-D4": 4.3, "range": "22.7 kJ/mol, 126% of their mean size", "signs": "agree"}, "of_which_zero_point_kJ_mol": -9.1, "entropy_at_298_K_J_mol_K": -175.7, "parting": ["H–N 1.68 Å, order 0.13"], "forming": ["Mo–H 1.66 Å, order 0.59", "Mo–N 2.18 Å, order 0.55"], "other_bonds_between_the_two": ["C–H 1.66 Å, order 0.20"], "charge_on_the_first_reactants_atoms_e": 0.22, "structure_Å": "Mo 0.00 0.00 0.00; C -0.27 0.72 2.18; H -1.19 0.66 2.77; C -0.14 1.88 1.39; H -0.96 2.58 1.43; C 0.92 2.18 0.45; H 0.66 2.98 -0.25; C 2.05 1.46 0.16; H 2.62 1.79 -0.72; C 2.68 0.41 1.05; H 3.53 -0.04 0.51; H 3.09 0.86 1.97; C 1.68 -0.68 1.37; H 2.06 -1.71 1.39; C 0.53 -0.46 2.16; H 0.09 -1.33 2.66; C 1.04 -1.21 -1.19; O 1.72 -1.90 -1.80; C -1.38 -1.34 0.24; O -2.24 -2.11 0.38; N -2.66 2.48 -3.19; H -3.32 3.21 -3.42; H -2.82 1.66 -3.76; Si -2.10 2.31 -1.57; N -1.80 3.96 -1.12; H -1.79 4.27 -0.17; H -1.34 4.60 -1.75; N -3.15 1.80 -0.29; H -3.98 2.34 -0.11; H -3.34 0.81 -0.19; N -0.85 1.16 -1.63; H -1.17 -0.40 -1.11; H -0.45 1.01 -2.55"}], "lowest_complexes_found": [{"what": "the reactants' complex", "enthalpy_over_the_free_reactants_at_298_K_kJ_mol": {"ωB97M-V": -125.6, "PW6B95-D3(BJ)": -126.2, "PBE0-D3(BJ)": -130.8, "r²SCAN-D4": -132.2, "range": "6.6 kJ/mol, 5% of their mean size", "signs": "agree"}, "entropy_at_298_K_J_mol_K": -180.0, "parting": ["H–N 1.01 Å, order 0.91"], "forming": ["Mo–H 2.75 Å, order 0.03", "Mo–N 2.30 Å, order 0.38"], "charge_on_the_first_reactants_atoms_e": -0.17}]}], "rates": {"°C": [100, 200, 300, 400], "log10_rate_constant_cm3_per_molecule_and_s": {"ωB97M-V": [-19.3, -18.5, -17.9, -17.5], "PW6B95-D3(BJ)": [-19.1, -18.3, -17.8, -17.4], "PBE0-D3(BJ)": [-17.6, -17.2, -16.8, -16.6], "r²SCAN-D4": [-16.2, -16.0, -15.9, -15.7], "range": [3.1, 2.5, 2.0, 1.8]}, "ωB97M-V_log10_chance_per_collision": [-9.7, -9.0, -8.4, -8.0], "ωB97M-V_limited_at_300_°C_by": "a saddle", "ωB97M-V_tunnelling_factor_at_the_highest_saddle": [1.5, 1.3, 1.2, 1.1]}, "doubts": ["Some of these results are doubtful; see the notes after them."], "notes_on_the_results": {"doubts": ["The product's values are for its lowest isomer, whose new ligands are 136° apart. The path may end in a higher isomer that has them side by side, and no way between the two was sought."]}, "run_times": ["search over shapes, conformers and spins, with the learned potential OrbMol-v2, 2 runs (13 to 20 atoms): 44 to 135 s each on 4 vCPUs (AMD EPYC, Intel Xeon).", "ωB97X-D3(BJ) relaxations and vibrations, and single points in four functionals, in PySCF, 2 runs (13 to 20 atoms): 249 to 4,567 s each on 8 vCPUs (AMD EPYC).", "search over shapes, conformers and spins, with the learned potential OrbMol-v2 (33 atoms): 242 s on 16 vCPUs (Intel Xeon).", "ωB97X-D3(BJ) relaxations and vibrations, and single points in four functionals, in PySCF (33 atoms): 13,813 s on 32 vCPUs (AMD EPYC).", "search for a reaction's path, with the learned potential OrbMol-v2, 3 runs (33 atoms): 1,571 to 2,299 s each on 16 vCPUs (AMD EPYC, Intel Xeon).", "ωB97X-D3(BJ) saddle search and vibrations, and single points in four functionals, in PySCF (33 atoms): 5,138 s on 32 vCPUs (Intel Xeon).", "ωB97X-D3(BJ) relaxation of a complex, its vibrations, and single points in four functionals, in PySCF (33 atoms): 6,551 s on 32 vCPUs (Intel Xeon)."]}